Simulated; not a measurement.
{"material": "I4/mmm NbPd₃(101) on I-42d CdSnAs₂(110)", "family": "metals on semiconductors and insulators", "design": {"substrate": "CdSnAs2", "film": "NbPd3", "fit": 1}, "method": "One abrupt interface between two stoichiometric slabs in vacuum, at 0 K, with the film strained to the substrate. Indices are on the axes of each space group's standard setting. Each crystal was relaxed beforehand in r²SCAN+rVV10 in VASP. The learned potential PET-MAD ranked its faces and endings, and with D3 chose the arrangement, and but for magnetic metals and some other magnets set the film's thinning and inner displacements and each slab's far face, which DFT holds as they are. r²SCAN+rVV10 in our DFT code (PAW, 480 eV, dipole correction) relaxed up to 6 Å on each side of the interface, and the same atoms of each slab alone, for up to three pairs of endings. The values are those of the pair with the highest work of separation less the cost of its two cuts, which is the potential's less what the bare slabs gain in DFT. Band edges are those of the unstrained bulk crystals in HSE06, plus any spin–orbit shift from r²SCAN in VASP, lined up by the atoms' potentials in each slab's middle, and followed to the interface along any field there.", "check_against_measurements": {"summary": "The barriers were compared with published measurements on 249 pairs, whatever face was measured and with a pair's two barriers related by its measured gap, and were 0.45 eV off for electrons and 0.53 for holes (root mean square), with the largest misses on wide gaps. Their differences between two substrates under one metal beat predicting none, though for electrons only narrowly without the gaps of over 5 eV, but those between two metals on one substrate didn't: they were 0.44 eV off against 0.38, though 70% of those measured at 0.2 eV or more had the right sign. The works were compared with those of 62 pairs, mostly from liquid drops on ceramics or glass and then raised by 28% (the median by which the solid metals' calculated surface energies exceed their liquids' measured surface tensions), and were 0.76 J/m² too high on average, most of all on nitrides, SiC and diamond, and their differences were worse than predicting none (1.04 against 0.54 J/m²). The dipole is unchecked. Where two metals' barriers were calculated to differ by 0.65 eV or more, the measured difference was typically a third of that, so a ranking of metals is the calculation's, and may not hold in real contacts. The 25 electron barriers that were calculated at 0.6 eV or less, with 1.5 eV or more for holes, were 0.5 eV too low on average. About a fifth of the library was added after this comparison: most of its magnets, ordered alloys and semimetals, every crystal of over 24 atoms, and those with Pr, Nd or a noble gas. Eleven electron barriers with those metals, seven of them Cr's, were then 0.77 eV off, or 0.43 without Cr on BN, which was 2.2 eV too low. Three more were stopped unfinished.", "properties": {"electron barrier": {"bar": "missed, with an error in a change of substrate of 0.63 eV, against a bar of 0.40 and 1.31 for predicting no change", "least_change_taken_as_resolved": "0.65 eV"}, "hole barrier": {"bar": "missed, with an error in a change of substrate of 0.80 eV, against a bar of 0.40 and 1.71 for predicting no change", "least_change_taken_as_resolved": "0.8 eV"}}, "failed": {"a barrier's change between two metals on one substrate": "an error of 0.44 eV, against a bar of 0.40 and 0.38 for predicting no change", "work of separation": "an error in a change of 1.04 J/m², against a bar of 0.45 and 0.54 for predicting no change"}}, "known_limit": "Against measurements of liquid metals on crystals with a gap, this method's works of separation did worse than predicting no change. They are those of ideal, clean faces, and can be many times the measured ones, above all on diamond, SiC and nitrides. Our DFT code often warns that a k-mesh, which is shifted off Γ, lacks the crystal's symmetry. For 107 bulk crystals with that warning, the HSE06 gaps were within 0.1 eV of VASP's. Its effect on the slabs is untested.", "warnings": ["Nothing tests how far the two crystals would react in time, or whether this interface could be grown. Other faces, endings or oxygen contents can give very different values."], "caution": "Some of these results are doubtful; see the notes after them.", "substrate": {"formula": "CdSnAs2", "space_group": "I-42d", "lattice_lengths_A": [6.121, 6.121, 11.989], "face": "(110)", "cells_in_the_ending": 1, "outer_planes_before_relaxing": "CdSnAs₂, CdSnAs₂ at 2.2 Å", "on_the_relaxed_bare_face": "each element's outermost atom lies at a depth of 0.0 Å for As, 0.9 Å for Cd and 0.9 Å for Sn", "hse06_gap_eV": 0.19, "r2scan_rvv10_gap_without_spin_orbit_coupling_eV": 0.05, "spin_orbit_coupling_included": true, "bare_ionisation_energy_eV": 5.1, "bare_electron_affinity_eV": 4.9}, "film": {"formula": "NbPd3", "space_group": "I4/mmm", "lattice_lengths_A": [3.896, 3.896, 7.995], "face": "(101)", "cells_in_the_ending": 1, "outer_planes_before_relaxing": "Pd, Nb at 0.9 Å, Pd at 1.8 Å, Pd at 2.6 Å", "on_the_relaxed_bare_face": "each element's outermost atom lies at a depth of 0.0 Å for Pd and 1.0 Å for Nb", "note": "The lattice lengths are the unstrained crystal's, and the bare levels the strained film's.", "bare_work_function_eV": 4.58}, "fit": "3 cells of NbPd₃(101) on 1 of CdSnAs₂(110), with [13-1] along [1-11], in 51.9 Å² and 92 atoms; the film is strained by +2.6% and −2.7% in the plane and −0.1% along its normal", "values": {"electron_barrier_eV": -0.03, "hole_barrier_eV": 0.22, "work_of_separation_J_per_m2": 2.84, "shortest_distance_across_A": 2.54, "interface_dipole_eV": -0.29}, "standard_errors": {"electron_barrier_eV": 0.2, "hole_barrier_eV": 0.2, "interface_dipole_eV": 0.2}, "definitions": {"electron_barrier_eV": "The substrate's conduction edge less the Fermi level.", "hole_barrier_eV": "The Fermi level less the substrate's valence edge.", "work_of_separation_J_per_m2": "The energy to part the interface into two relaxed slabs, with the film still strained.", "shortest_distance_across_A": "The shortest distance between an atom of the substrate and one of the film.", "interface_dipole_eV": "How far joining raises the film's levels against the substrate's, from where a common vacuum level puts them.", "standard_errors": "Rough allowances for tied endings, a field in a slab, charge in r²SCAN's bands or a semimetal's gap on the k-mesh. They aren't statistical, and leave out the method's own error."}, "search": ["the learned potential PET-MAD, with D3's dispersion, relaxed 48 placings of 3 pairs of endings, and has a work of separation of 2.83 J/m² for this one", "CdSnAs₂ ends, before relaxing and in one cell of its face, in CdSnAs₂, CdSnAs₂ at 2.2 Å", "NbPd₃ ends, before relaxing and in one cell of its face, in Pd, Nb at 0.9 Å, Pd at 1.8 Å, Pd at 2.6 Å"], "other_endings": ["in the same DFT with NbPd₃ ending in Pd, Pd at 0.9 Å, Nb at 1.8 Å, Pd at 2.6 Å, which ranks 0.30 J/m² behind: electron barrier −0.09 eV, hole barrier 0.28 eV, dipole −0.14 eV and work of separation 2.54 J/m², with a bare work function of 4.67 eV for NbPd₃ and Pd–As nearest across (its joined cell's furthest atom, of As, moved 2.62 Å; less sure, for charge in r²SCAN's own bands, a negative barrier, a rearranged joined cell and the start of a reaction or of mixing)", "in the same DFT with NbPd₃ ending in Nb, Pd at 0.9 Å, Pd at 1.8 Å, Pd at 2.6 Å, which ranks 0.40 J/m² behind: electron barrier −0.42 eV, hole barrier 0.61 eV, dipole −0.92 eV and work of separation 2.62 J/m², with a bare work function of 3.56 eV for NbPd₃ and Nb–As nearest across (its joined cell's furthest atom, of As, moved 2.32 Å; less sure, for charge in r²SCAN's own bands, a negative barrier, a rearranged joined cell and the start of a reaction or of mixing)"], "bonding": "shortest distance across 2.54 Å (Pd–As, the film's atom first); contacts within 1.17 times their covalent radii and 0.7 Å of both atoms' shortest: Pd–As 11.6 per nm² at 2.54–2.91 Å, Nb–As 5.8 per nm² at 2.63–2.64 Å, Pd–Sn 3.9 per nm² at 2.66–3.18 Å, Pd–Cd 7.7 per nm² at 2.76–3.00 Å, Nb–Cd 3.9 per nm² at 3.05–3.16 Å", "structure": {"cell_A": [[7.394, 0.0, 0.0], [-2.326, 7.018, 0.0], [0.0, 0.0, 50.4]], "symbols": "As Cd Sn As As Cd Sn As As Cd Sn As As Cd Sn As As Cd Sn As As Cd Sn As As Cd Sn As As Cd Sn As As Cd Sn As As Cd Sn As As Cd Sn As Pd Pd Nb Pd Pd Pd Nb Pd Pd Pd Nb Pd Pd Pd Nb Pd Pd Pd Nb Pd Pd Pd Nb Pd Pd Pd Nb Pd Pd Pd Nb Pd Pd Pd Nb Pd Pd Pd Nb Pd Pd Pd Nb Pd Pd Pd Nb Pd", "substrate_atoms": 44, "positions_from_the_learned_potential_A": [[2.46, 6.3, 6.99], [2.22, 3.85, 7.84], [6.97, 0.18, 7.84], [-0.15, 2.71, 7.25], [-1.07, 6.18, 9.54], [1.46, 6.98, 9.37], [6.2, 3.55, 9.5], [3.75, 2.62, 9.58], [0.03, 2.66, 11.67], [7.38, 0.01, 11.72], [2.51, 3.5, 11.7], [2.56, 6.13, 11.68], [3.74, 2.62, 13.83], [-1.16, 3.51, 13.85], [1.37, 7.02, 13.85], [-1.1, 6.16, 13.87], [2.6, 6.16, 16.0], [2.53, 3.51, 16.02], [-2.33, 7.02, 16.02], [0.04, 2.62, 16.04], [-1.12, 6.13, 18.16], [1.37, 7.02, 18.18], [-1.16, 3.51, 18.18], [3.76, 2.65, 18.2], [0.06, 2.65, 20.33], [-2.33, 7.02, 20.35], [2.53, 3.51, 20.35], [2.57, 6.13, 20.36], [3.74, 2.62, 22.49], [-1.16, 3.51, 22.51], [1.37, 7.02, 22.51], [-1.1, 6.16, 22.53], [2.55, 6.17, 24.7], [2.54, 3.52, 24.62], [7.36, 0.01, 24.67], [0.06, 2.62, 24.69], [-1.19, 6.08, 26.84], [1.36, 6.91, 27.02], [6.1, 3.44, 26.76], [3.65, 2.58, 26.79], [0.14, 3.19, 29.08], [5.26, 5.71, 29.28], [2.5, 4.46, 28.38], [4.25, 0.75, 29.79], [2.21, 4.74, 43.41], [-0.43, 4.49, 42.55], [1.09, 6.61, 41.81], [1.67, 3.99, 40.83], [-0.96, 3.77, 39.99], [0.57, 5.87, 39.15], [1.15, 3.27, 38.27], [2.66, 5.36, 37.4], [0.02, 5.12, 36.52], [0.62, 2.53, 35.67], [2.12, 4.6, 34.8], [-0.52, 4.37, 33.93], [0.97, 6.44, 33.02], [1.6, 3.85, 32.16], [2.18, 1.26, 31.31], [0.46, 5.65, 30.4], [5.45, 2.4, 43.41], [2.81, 2.15, 42.55], [4.33, 4.27, 41.81], [4.91, 1.65, 40.83], [2.28, 1.43, 39.99], [3.81, 3.53, 39.15], [4.39, 0.93, 38.27], [5.9, 3.02, 37.4], [3.26, 2.78, 36.52], [3.86, 0.19, 35.65], [5.37, 2.28, 34.81], [2.7, 2.0, 33.91], [4.22, 4.11, 33.1], [4.85, 1.55, 32.23], [3.08, 5.95, 31.34], [3.76, 3.45, 30.49], [1.3, 0.06, 43.41], [3.72, 6.83, 42.55], [0.18, 1.93, 41.81], [-1.57, 6.33, 40.83], [3.2, 6.11, 39.99], [-0.35, 1.19, 39.15], [5.3, 5.61, 38.27], [1.74, 0.68, 37.4], [6.5, 0.44, 36.52], [4.77, 4.87, 35.68], [-1.13, 6.95, 34.8], [3.62, 6.68, 33.92], [0.06, 1.78, 33.07], [-1.67, 6.21, 32.14], [-1.07, 3.62, 31.37], [-0.37, 1.13, 30.45]], "relaxed_positions_A": [[2.46, 6.3, 6.99], [2.22, 3.85, 7.84], [6.97, 0.18, 7.84], [-0.15, 2.71, 7.25], [-1.07, 6.18, 9.54], [1.46, 6.98, 9.37], [6.2, 3.55, 9.5], [3.75, 2.62, 9.58], [0.03, 2.66, 11.67], [7.38, 0.01, 11.72], [2.51, 3.5, 11.7], [2.56, 6.13, 11.68], [3.74, 2.62, 13.83], [-1.16, 3.51, 13.85], [1.37, 7.02, 13.85], [-1.1, 6.16, 13.87], [2.6, 6.16, 16.0], [2.53, 3.51, 16.02], [-2.33, 7.02, 16.02], [0.04, 2.62, 16.04], [-1.12, 6.13, 18.16], [1.37, 7.02, 18.18], [-1.16, 3.51, 18.18], [3.76, 2.65, 18.2], [0.06, 2.65, 20.33], [-2.33, 7.02, 20.35], [2.53, 3.51, 20.35], [2.57, 6.13, 20.36], [3.74, 2.62, 22.49], [-1.16, 3.51, 22.51], [1.37, 7.02, 22.51], [-1.1, 6.16, 22.53], [2.56, 6.16, 24.67], [2.57, 3.51, 24.65], [7.36, -0.01, 24.66], [0.07, 2.6, 24.68], [-1.2, 6.05, 26.81], [1.38, 6.85, 26.99], [6.1, 3.42, 26.75], [3.66, 2.54, 26.82], [0.13, 3.2, 29.08], [5.29, 5.74, 29.28], [2.49, 4.44, 28.38], [4.28, 0.72, 29.83], [2.21, 4.76, 43.46], [-0.44, 4.51, 42.59], [1.09, 6.62, 41.85], [1.67, 4.01, 40.87], [-0.96, 3.79, 40.03], [0.56, 5.89, 39.19], [1.15, 3.29, 38.31], [2.66, 5.38, 37.44], [0.02, 5.14, 36.56], [0.62, 2.55, 35.7], [2.12, 4.64, 34.84], [-0.52, 4.4, 33.94], [0.97, 6.48, 33.07], [1.6, 3.88, 32.22], [2.18, 1.32, 31.31], [0.46, 5.68, 30.47], [5.45, 2.42, 43.46], [2.8, 2.17, 42.59], [4.33, 4.29, 41.85], [4.91, 1.67, 40.87], [2.28, 1.45, 40.03], [3.8, 3.55, 39.19], [4.39, 0.95, 38.31], [5.9, 3.04, 37.44], [3.26, 2.8, 36.56], [3.86, 0.21, 35.69], [5.36, 2.31, 34.84], [2.7, 2.02, 33.92], [4.25, 4.13, 33.14], [4.84, 1.58, 32.26], [3.1, 5.97, 31.39], [3.74, 3.5, 30.53], [1.29, 0.08, 43.46], [3.72, 6.85, 42.59], [0.18, 1.95, 41.85], [-1.57, 6.35, 40.87], [3.19, 6.13, 40.03], [-0.35, 1.21, 39.19], [5.3, 5.63, 38.31], [1.74, 0.7, 37.44], [6.5, 0.46, 36.56], [4.77, 4.89, 35.71], [-1.12, 6.97, 34.83], [3.64, 6.72, 33.94], [0.06, 1.81, 33.09], [-1.67, 6.23, 32.13], [-1.06, 3.64, 31.39], [-0.41, 1.14, 30.45]], "largest_force_eV_per_A": 0.026}, "notes_on_the_results": {"warnings": ["r²SCAN inverts CdSnAs₂'s bands, at least with spin–orbit coupling, so its shifts are those of its p and s levels at Γ, which were told apart once beforehand. Its edges are less sure for that.", "The Fermi level has reached r²SCAN's own conduction band, whose carriers hold it back, so the barriers are less sure. The edges are read just behind the relaxed atoms.", "A negative barrier's size isn't reliable, since the edges were corrected after the charge had settled, and the k-mesh misses the band's extremum. It means that there is little or no barrier, and that the other is about the gap.", "The joined cell has rearranged, moving an atom of As in CdSnAs₂ by 1.9 Å, and another search could end elsewhere.", "The crystals have begun to react or mix, and the values include that. These atoms have lost at least half of their shortest bonds to their own crystal, and are bonded to the other: 1 As of CdSnAs₂ (from Cd to Pd)."]}, "run_times": ["structure search with the learned potential PET-MAD and D3 (92 atoms): 285 s on 16 vCPUs (AMD EPYC).", "r²SCAN+rVV10 potentials and edges of a bulk crystal in our DFT code (8 atoms): 7 s on 16 vCPUs (AMD EPYC).", "HSE06 band edges of a bulk crystal in our DFT code (8 atoms): 13 s on 16 vCPUs (AMD EPYC).", "r²SCAN+rVV10 relaxation of a slab in our DFT code, 7 runs (44 to 92 atoms): 35 to 219 s each on 16 vCPUs (AMD EPYC, Intel Xeon).", "r²SCAN+rVV10 single point of a slab in our DFT code, 7 runs (44 to 92 atoms): 79 to 759 s each on 16 vCPUs (AMD EPYC, Intel Xeon)."]}